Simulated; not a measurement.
{"material": "P4/nmm SnO(001) on Fm-3m K₂O(111)", "family": "junctions of semiconductors and insulators", "design": {"substrate": "K2O", "film": "SnO", "fit": 1}, "method": "One abrupt interface between two stoichiometric slabs in vacuum, at 0 K, with the film strained to the substrate. Indices are on the axes of each space group's standard setting. Each crystal was relaxed beforehand in r²SCAN+rVV10 in VASP. The learned potential PET-MAD ranked its faces and endings, and with D3 chose the arrangement, and but for magnetic metals and some other magnets set the film's thinning and inner displacements and each slab's far face, which DFT holds as they are. r²SCAN+rVV10 in our DFT code (PAW, 480 eV, dipole correction) relaxed up to 6 Å on each side of the interface, and the same atoms of each slab alone, for up to three pairs of endings. The values are those of the pair with the highest work of separation less the cost of its two cuts, which is the potential's less what the bare slabs gain in DFT. Band edges are those of the unstrained bulk crystals in HSE06, plus any spin–orbit shift from r²SCAN in VASP, lined up by the atoms' potentials in each slab's middle, and followed to the interface along any field there.", "check_against_measurements": {"summary": "The valence offsets were compared with published measurements on 103 pairs, whatever face was measured, and the conduction offsets on 40, many of them derived from measured gaps. They were 0.91 and 0.93 eV off (root mean square). Half of the valence offsets were within 0.38 eV, but 19 missed by over 1 eV, and the worst by 3.9 eV. Sorted afterwards, those with a face that is said to be made neutral by a partly filled plane, or with a warning of a field, did no better than predicting no change, and those with a gap of over 6 eV were about 1.2 eV off. The work and the dipole are unchecked. About a fifth of the library was added after this comparison: most of its magnets, ordered alloys and semimetals, every crystal of over 24 atoms, and those with Pr, Nd or a noble gas.", "properties": {"valence offset": {"bar": "missed, with a mean error in a change of 0.92 eV, against a bar of 0.35 and 1.76 for predicting no change", "least_change_taken_as_resolved": "0.95 eV"}, "conduction offset": {"bar": "missed, with a mean error in a change of 0.70 eV, against a bar of 0.35 and 1.42 for predicting no change", "least_change_taken_as_resolved": "0.95 eV"}}}, "known_limit": "Our DFT code often warns that a k-mesh, which is shifted off Γ, lacks the crystal's symmetry. For 107 bulk crystals with that warning, the HSE06 gaps were within 0.1 eV of VASP's. Its effect on the slabs is untested.", "warnings": ["Nothing tests how far the two crystals would react in time, or whether this interface could be grown. Other faces, endings or oxygen contents can give very different values."], "caution": "Some of these results are doubtful; see the notes after them.", "substrate": {"formula": "K2O", "space_group": "Fm-3m", "lattice_lengths_A": [6.331, 6.331, 6.331], "face": "(111)", "cells_in_the_ending": 1, "outer_planes_before_relaxing": "K, O at 0.9 Å, K at 1.8 Å", "on_the_relaxed_bare_face": "each element's outermost atom lies at a depth of 0.0 Å for K and 1.0 Å for O", "hse06_gap_eV": 3.22, "r2scan_rvv10_gap_without_spin_orbit_coupling_eV": 2.21, "spin_orbit_coupling_included": false, "bare_ionisation_energy_eV": 2.76, "bare_electron_affinity_eV": -0.46}, "film": {"formula": "SnO", "space_group": "P4/nmm", "lattice_lengths_A": [3.797, 3.797, 4.771], "face": "(001)", "cells_in_the_ending": 1, "outer_planes_before_relaxing": "Sn, O₂ at 1.2 Å, Sn at 2.3 Å", "on_the_relaxed_bare_face": "each element's outermost atom lies at a depth of 0.0 Å for Sn and 1.1 Å for O", "note": "The lattice lengths are the unstrained crystal's, and the bare levels the strained film's.", "hse06_gap_eV": 0.24, "r2scan_rvv10_gap_without_spin_orbit_coupling_eV": -0.01, "spin_orbit_coupling_included": true, "bare_ionisation_energy_eV": 4.37, "bare_electron_affinity_eV": 4.12}, "fit": "6 cells of SnO(001) on 5 of K₂O(111), with [010] along [1-21], in 86.8 Å² and 195 atoms; the film is strained by +2.1% and −1.8% in the plane and +0.5% along its normal", "values": {"valence_offset_eV": 0.22, "conduction_offset_eV": -2.75, "work_of_separation_J_per_m2": 0.24, "shortest_distance_across_A": 3.81, "interface_dipole_eV": 1.83, "alignment": "straddling (type I), with the lower conduction edge in SnO and the higher valence edge in SnO"}, "standard_errors": {"valence_offset_eV": 0.2, "conduction_offset_eV": 0.2, "interface_dipole_eV": 0.2}, "definitions": {"valence_offset_eV": "The film's valence edge less the substrate's.", "conduction_offset_eV": "The film's conduction edge less the substrate's.", "work_of_separation_J_per_m2": "The energy to part the interface into two relaxed slabs, with the film still strained.", "shortest_distance_across_A": "The shortest distance between an atom of the substrate and one of the film.", "interface_dipole_eV": "How far joining raises the film's levels against the substrate's, from where a common vacuum level puts them.", "standard_errors": "Rough allowances for tied endings, a field in a slab, charge in r²SCAN's bands or a semimetal's gap on the k-mesh. They aren't statistical, and leave out the method's own error."}, "search": ["the learned potential PET-MAD, with D3's dispersion, relaxed 32 placings, and has a work of separation of 0.42 J/m² for this one", "K₂O ends, before relaxing and in one cell of its face, in K, O at 0.9 Å, K at 1.8 Å", "SnO ends, before relaxing and in one cell of its face, in Sn, O₂ at 1.2 Å, Sn at 2.3 Å"], "other_endings": [], "bonding": "shortest distance across 3.81 Å (Sn–K, the film's atom first); contacts within 1.17 times their covalent radii and 0.7 Å of both atoms' shortest: Sn–K 6.9 per nm² at 3.81–3.93 Å", "structure": {"cell_A": [[0.0, 7.754, 0.0], [-11.193, -3.877, 0.0], [0.0, 0.0, 56.0]], "symbols": "K O K K O K K O K K O K K O K K O K K O K K O K K O K K O K K O K K O K K O K K O K K O K K O K K O K K O K K O K K O K K O K K O K K O K K O K K O K Sn O O Sn Sn O O Sn Sn O O Sn Sn O O Sn Sn O O Sn Sn O O Sn Sn O O Sn Sn O O Sn Sn O O Sn Sn O O Sn Sn O O Sn Sn O O Sn Sn O O Sn Sn O O Sn Sn O O Sn Sn O O Sn Sn O O Sn Sn O O Sn Sn O O Sn Sn O O Sn Sn O O Sn Sn O O Sn Sn O O Sn Sn O O Sn Sn O O Sn Sn O O Sn Sn O O Sn Sn O O Sn Sn O O Sn Sn O O Sn", "substrate_atoms": 75, "positions_from_the_learned_potential_A": [[-6.71, 1.28, 7.24], [-8.95, 2.58, 8.28], [-8.95, -0.0, 9.19], [-8.96, 2.58, 11.01], [-8.95, -0.0, 11.93], [-6.72, 1.29, 12.82], [-8.95, -0.0, 14.65], [-6.72, 1.29, 15.57], [-8.95, 2.58, 16.48], [-6.72, 1.29, 18.31], [-8.95, 2.59, 19.16], [-8.95, 0.0, 20.12], [-8.95, 2.57, 22.0], [-8.95, 0.01, 22.79], [-6.7, 1.29, 23.98], [-2.24, 1.28, 7.24], [-4.48, 2.58, 8.28], [-4.47, -0.0, 9.19], [-4.48, 2.58, 11.01], [-4.47, -0.0, 11.93], [-2.24, 1.29, 12.82], [-4.48, 0.0, 14.65], [-2.24, 1.29, 15.57], [-4.48, 2.58, 16.48], [-2.24, 1.29, 18.31], [-4.48, 2.59, 19.16], [-4.47, -0.0, 20.12], [-4.48, 2.58, 21.97], [-4.47, 0.01, 22.78], [-2.22, 1.29, 23.9], [-4.48, 5.16, 7.24], [-6.72, -1.3, 8.28], [-6.71, 3.87, 9.19], [-6.72, -1.3, 11.01], [-6.71, 3.87, 11.93], [-4.48, 5.17, 12.82], [-6.72, 3.88, 14.65], [-4.48, 5.17, 15.57], [-6.72, -1.29, 16.48], [-4.48, 5.17, 18.31], [-6.72, -1.3, 19.16], [-6.72, 3.88, 20.15], [-6.72, -1.28, 21.98], [-6.72, 3.88, 22.83], [-4.48, 5.16, 23.9], [-8.95, -2.59, 7.24], [-11.19, -1.3, 8.28], [-11.19, 3.87, 9.19], [-0.0, 2.58, 11.01], [-11.19, 3.87, 11.93], [-8.95, -2.58, 12.82], [-0.0, 0.0, 14.65], [-8.95, -2.58, 15.57], [0.0, 2.58, 16.48], [-8.95, -2.58, 18.31], [-0.0, 2.58, 19.17], [-11.18, 3.88, 20.15], [-11.18, -1.28, 21.98], [-11.17, 3.87, 22.84], [-8.95, -2.58, 23.91], [-11.19, 1.28, 7.24], [-2.24, 6.46, 8.28], [-2.24, 3.87, 9.19], [-2.24, 6.46, 11.01], [-2.24, 3.87, 11.93], [-0.0, 5.17, 12.82], [-2.24, 3.88, 14.65], [0.0, 5.17, 15.57], [-2.24, 6.46, 16.48], [0.0, 5.17, 18.31], [-2.23, 6.46, 19.16], [-2.24, 3.87, 20.13], [-2.23, 6.46, 21.98], [-2.24, 3.88, 22.78], [-0.01, 5.17, 23.98], [-7.06, 1.28, 48.76], [-7.06, -0.66, 47.64], [-8.93, 1.28, 47.57], [-8.93, -0.66, 46.46], [-7.06, 1.28, 43.84], [-7.06, -0.66, 42.72], [-8.92, 1.28, 42.66], [-8.92, -0.66, 41.54], [-7.06, 1.28, 39.05], [-7.06, -0.66, 37.93], [-8.92, 1.28, 37.86], [-8.92, -0.66, 36.74], [-7.06, 1.28, 34.25], [-7.06, -0.66, 33.13], [-8.92, 1.28, 33.07], [-8.92, -0.66, 31.95], [-7.07, 1.28, 29.46], [-7.07, -0.65, 28.31], [-8.93, 1.28, 28.22], [-8.93, -0.65, 27.15], [-7.06, 5.16, 48.76], [-7.06, 3.22, 47.64], [-8.93, -2.6, 47.57], [-8.93, 3.22, 46.46], [-7.06, 5.16, 43.84], [-7.06, 3.22, 42.72], [-8.92, -2.6, 42.66], [-8.92, 3.22, 41.54], [-7.06, 5.16, 39.05], [-7.06, 3.22, 37.93], [-8.92, -2.6, 37.86], [-8.92, 3.22, 36.74], [-7.06, 5.16, 34.25], [-7.06, 3.22, 33.13], [-8.92, -2.6, 33.07], [-8.92, 3.22, 31.95], [-7.07, 5.16, 29.45], [-7.07, 3.22, 28.3], [-8.93, -2.6, 28.22], [-8.93, 3.22, 27.13], [-10.79, 1.28, 48.76], [-10.79, -0.66, 47.64], [-1.47, 5.16, 47.57], [-1.47, 3.22, 46.46], [-10.79, 1.28, 43.84], [-10.79, -0.66, 42.72], [-1.46, 5.15, 42.66], [-1.46, 3.22, 41.54], [-10.79, 1.28, 39.05], [-10.79, -0.66, 37.93], [-1.46, 5.15, 37.86], [-1.46, 3.22, 36.74], [-10.79, 1.28, 34.25], [-10.79, -0.66, 33.13], [-1.46, 5.15, 33.07], [-1.46, 3.22, 31.95], [-10.79, 1.28, 29.45], [-10.79, -0.65, 28.31], [-1.47, 5.16, 28.25], [-1.47, 3.22, 27.16], [-10.79, -2.6, 48.76], [-10.79, 3.22, 47.64], [-1.47, 1.28, 47.57], [-1.47, 7.1, 46.46], [-10.79, -2.6, 43.84], [-10.79, 3.22, 42.72], [-1.46, 1.28, 42.66], [-1.46, 7.09, 41.54], [-10.79, -2.6, 39.05], [-10.79, 3.22, 37.93], [-1.46, 1.28, 37.86], [-1.46, 7.09, 36.74], [-10.79, -2.6, 34.25], [-10.79, 3.22, 33.13], [-1.46, 1.28, 33.07], [-1.46, 7.09, 31.95], [-10.79, -2.6, 29.45], [-10.8, 3.22, 28.29], [-1.47, 1.28, 28.24], [-1.47, 7.09, 27.16], [-3.33, 5.16, 48.76], [-3.33, 3.22, 47.64], [-5.2, 5.16, 47.57], [-5.2, 3.22, 46.46], [-3.33, 5.16, 43.84], [-3.33, 3.22, 42.72], [-5.19, 5.15, 42.66], [-5.19, 3.22, 41.54], [-3.33, 5.16, 39.05], [-3.33, 3.22, 37.93], [-5.19, 5.15, 37.86], [-5.19, 3.22, 36.74], [-3.33, 5.16, 34.25], [-3.33, 3.22, 33.13], [-5.19, 5.15, 33.07], [-5.19, 3.22, 31.95], [-3.34, 5.16, 29.47], [-3.33, 3.22, 28.32], [-5.2, 5.16, 28.24], [-5.19, 3.22, 27.16], [-3.33, 1.28, 48.76], [-3.33, -0.66, 47.64], [-5.2, 1.28, 47.57], [-5.2, -0.66, 46.46], [-3.33, 1.28, 43.84], [-3.33, -0.66, 42.72], [-5.19, 1.28, 42.66], [-5.19, -0.66, 41.54], [-3.33, 1.28, 39.05], [-3.33, -0.66, 37.93], [-5.19, 1.28, 37.86], [-5.19, -0.66, 36.74], [-3.33, 1.28, 34.25], [-3.33, -0.66, 33.13], [-5.19, 1.28, 33.07], [-5.19, -0.66, 31.95], [-3.33, 1.28, 29.47], [-3.34, -0.66, 28.33], [-5.2, 1.28, 28.24], [-5.2, -0.65, 27.16]], "relaxed_positions_A": [[-6.71, 1.28, 7.24], [-8.95, 2.58, 8.28], [-8.95, -0.0, 9.19], [-8.96, 2.58, 11.01], [-8.95, -0.0, 11.93], [-6.72, 1.29, 12.82], [-8.95, 0.0, 14.65], [-6.72, 1.29, 15.57], [-8.95, 2.58, 16.48], [-6.72, 1.29, 18.31], [-8.95, 2.59, 19.2], [-8.95, 0.01, 20.12], [-8.95, 2.6, 21.98], [-8.95, 0.03, 22.8], [-6.71, 1.32, 23.91], [-2.24, 1.28, 7.24], [-4.48, 2.58, 8.28], [-4.47, -0.0, 9.19], [-4.48, 2.58, 11.01], [-4.47, -0.0, 11.93], [-2.24, 1.29, 12.82], [-4.48, 0.0, 14.65], [-2.24, 1.29, 15.57], [-4.48, 2.58, 16.48], [-2.24, 1.29, 18.31], [-4.48, 2.59, 19.2], [-4.47, 0.01, 20.12], [-4.48, 2.6, 21.97], [-4.47, 0.03, 22.8], [-2.23, 1.32, 23.87], [-4.48, 5.16, 7.24], [-6.72, -1.3, 8.28], [-6.71, 3.87, 9.19], [-6.72, -1.3, 11.01], [-6.71, 3.87, 11.93], [-4.48, 5.17, 12.82], [-6.72, 3.88, 14.65], [-4.48, 5.17, 15.57], [-6.72, -1.29, 16.48], [-4.48, 5.17, 18.31], [-6.71, -1.29, 19.2], [-6.72, 3.89, 20.13], [-6.71, -1.26, 21.97], [-6.71, 3.91, 22.82], [-4.48, 5.19, 23.87], [-8.95, -2.59, 7.24], [-11.19, -1.3, 8.28], [-11.19, 3.87, 9.19], [-0.0, 2.58, 11.01], [-11.19, 3.87, 11.93], [-8.95, -2.58, 12.82], [0.0, 0.0, 14.65], [-8.95, -2.58, 15.57], [0.0, 2.58, 16.48], [-8.95, -2.58, 18.31], [-0.0, 2.59, 19.2], [-11.19, 3.89, 20.13], [-11.19, -1.26, 21.97], [-11.19, 3.91, 22.82], [-8.95, -2.56, 23.85], [-11.19, 1.28, 7.24], [-2.24, 6.46, 8.28], [-2.24, 3.87, 9.19], [-2.24, 6.46, 11.01], [-2.24, 3.87, 11.93], [0.0, 5.17, 12.82], [-2.24, 3.88, 14.65], [0.0, 5.17, 15.57], [-2.24, 6.46, 16.48], [0.0, 5.17, 18.31], [-2.24, 6.47, 19.2], [-2.24, 3.89, 20.12], [-2.23, 6.48, 21.97], [-2.24, 3.91, 22.8], [-0.0, 5.2, 23.9], [-7.07, 1.25, 48.73], [-7.07, -0.68, 47.61], [-8.94, 1.26, 47.53], [-8.93, -0.68, 46.42], [-7.07, 1.25, 43.8], [-7.06, -0.69, 42.69], [-8.93, 1.25, 42.62], [-8.93, -0.69, 41.5], [-7.07, 1.25, 39.01], [-7.06, -0.69, 37.89], [-8.93, 1.25, 37.83], [-8.93, -0.69, 36.71], [-7.07, 1.25, 34.21], [-7.06, -0.69, 33.1], [-8.93, 1.25, 33.03], [-8.93, -0.69, 31.91], [-7.06, 1.26, 29.46], [-7.07, -0.69, 28.35], [-8.93, 1.26, 28.26], [-8.93, -0.68, 27.17], [-7.07, 5.13, 48.73], [-7.07, 3.19, 47.61], [-8.94, -2.62, 47.53], [-8.93, 3.2, 46.42], [-7.07, 5.13, 43.8], [-7.06, 3.19, 42.69], [-8.93, -2.63, 42.62], [-8.93, 3.19, 41.5], [-7.07, 5.13, 39.01], [-7.06, 3.19, 37.89], [-8.93, -2.63, 37.83], [-8.93, 3.19, 36.71], [-7.07, 5.13, 34.21], [-7.06, 3.19, 33.1], [-8.93, -2.63, 33.03], [-8.93, 3.19, 31.91], [-7.07, 5.12, 29.46], [-7.06, 3.19, 28.31], [-8.93, -2.64, 28.26], [-8.93, 3.19, 27.15], [-10.8, 1.25, 48.73], [-10.8, -0.68, 47.61], [-1.48, 5.13, 47.53], [-1.47, 3.2, 46.42], [-10.8, 1.25, 43.8], [-10.8, -0.69, 42.69], [-1.47, 5.13, 42.62], [-1.47, 3.19, 41.5], [-10.8, 1.25, 39.01], [-10.8, -0.69, 37.89], [-1.47, 5.13, 37.83], [-1.47, 3.19, 36.71], [-10.8, 1.25, 34.21], [-10.8, -0.69, 33.1], [-1.47, 5.13, 33.03], [-1.47, 3.19, 31.91], [-10.8, 1.26, 29.46], [-10.79, -0.69, 28.35], [-1.47, 5.13, 28.26], [-1.46, 3.19, 27.17], [-10.8, -2.62, 48.73], [-10.8, 3.19, 47.61], [-1.48, 1.26, 47.53], [-1.47, 7.07, 46.42], [-10.8, -2.62, 43.8], [-10.8, 3.19, 42.69], [-1.47, 1.25, 42.62], [-1.47, 7.07, 41.5], [-10.8, -2.62, 39.01], [-10.8, 3.19, 37.89], [-1.47, 1.25, 37.83], [-1.47, 7.07, 36.71], [-10.8, -2.62, 34.21], [-10.8, 3.19, 33.1], [-1.47, 1.25, 33.03], [-1.47, 7.07, 31.91], [-10.79, -2.63, 29.46], [-10.8, 3.19, 28.31], [-1.47, 1.24, 28.26], [-1.48, 7.07, 27.16], [-3.34, 5.13, 48.73], [-3.34, 3.19, 47.61], [-5.21, 5.13, 47.53], [-5.2, 3.2, 46.42], [-3.33, 5.13, 43.8], [-3.33, 3.19, 42.69], [-5.2, 5.13, 42.62], [-5.2, 3.19, 41.5], [-3.33, 5.13, 39.01], [-3.33, 3.19, 37.89], [-5.2, 5.13, 37.83], [-5.2, 3.19, 36.71], [-3.33, 5.13, 34.21], [-3.33, 3.19, 33.1], [-5.2, 5.13, 33.03], [-5.2, 3.19, 31.91], [-3.34, 5.13, 29.46], [-3.33, 3.19, 28.33], [-5.2, 5.12, 28.26], [-5.19, 3.19, 27.16], [-3.34, 1.25, 48.73], [-3.34, -0.68, 47.61], [-5.21, 1.26, 47.53], [-5.2, -0.68, 46.42], [-3.33, 1.25, 43.8], [-3.33, -0.69, 42.69], [-5.2, 1.25, 42.62], [-5.2, -0.69, 41.5], [-3.33, 1.25, 39.01], [-3.33, -0.69, 37.89], [-5.2, 1.25, 37.83], [-5.2, -0.69, 36.71], [-3.33, 1.25, 34.21], [-3.33, -0.69, 33.1], [-5.2, 1.25, 33.03], [-5.2, -0.69, 31.91], [-3.33, 1.25, 29.46], [-3.34, -0.69, 28.33], [-5.2, 1.25, 28.25], [-5.21, -0.69, 27.17]], "largest_force_eV_per_A": 0.014}, "notes_on_the_results": {"warnings": ["Alone, the slab of K₂O has states deep in its gap, as a face that isn't fully reconstructed does. Its bare levels, the dipole and the work may therefore be far from a real surface's, and so may the line-up where the crystals hardly bond.", "r²SCAN all but closes SnO's gap, so its edges are less sure.", "In r²SCAN's narrower gaps the two crystals' bands overlap, so charge that passes between them may make the offsets too small."]}, "run_times": ["structure search with the learned potential PET-MAD and D3 (195 atoms): 401 s on 16 vCPUs (AMD EPYC).", "r²SCAN+rVV10 potentials and edges of a bulk crystal in our DFT code, 2 runs (3 to 4 atoms): 7 to 8 s each on 16 vCPUs (AMD EPYC, Intel Xeon).", "HSE06 band edges of a bulk crystal in our DFT code, 2 runs (3 to 4 atoms): 5 to 8 s each on 16 vCPUs (AMD EPYC).", "r²SCAN+rVV10 relaxation of a slab in our DFT code, 3 runs (75 to 195 atoms): 43 to 711 s each on 16 vCPUs (AMD EPYC, Intel Xeon).", "r²SCAN+rVV10 single point of a slab in our DFT code, 3 runs (75 to 195 atoms): 33 to 390 s each on 16 vCPUs (AMD EPYC)."]}